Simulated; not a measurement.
{"material": "Ia-3 Gd₂O₃(110) on I4mm BaSrTi₂O₆(100) [perovskite (110)]", "family": "junctions of semiconductors and insulators", "design": {"substrate": "BaSrTi2O6", "film": "Gd2O3", "fit": 1}, "method": "One abrupt interface between two stoichiometric slabs in vacuum, at 0 K, with the film strained to the substrate. Indices are on the axes of each space group's standard setting. Each crystal was relaxed beforehand in r²SCAN+rVV10 in VASP. The learned potential PET-MAD ranked its faces and endings, and with D3 chose the arrangement, and but for magnetic metals and some other magnets set the film's thinning and inner displacements and each slab's far face, which DFT holds as they are. r²SCAN+rVV10 in our DFT code (PAW, 480 eV, dipole correction) relaxed up to 6 Å on each side of the interface, and the same atoms of each slab alone, for up to three pairs of endings. The values are those of the pair with the highest work of separation less the cost of its two cuts, which is the potential's less what the bare slabs gain in DFT. Band edges are those of the unstrained bulk crystals in HSE06, plus any spin–orbit shift from r²SCAN in VASP, lined up by the atoms' potentials in each slab's middle, and followed to the interface along any field there.", "check_against_measurements": {"summary": "The valence offsets were compared with published measurements on 103 pairs, whatever face was measured, and the conduction offsets on 40, many of them derived from measured gaps. They were 0.91 and 0.93 eV off (root mean square). Half of the valence offsets were within 0.38 eV, but 19 missed by over 1 eV, and the worst by 3.9 eV. Sorted afterwards, those with a face that is said to be made neutral by a partly filled plane, or with a warning of a field, did no better than predicting no change, and those with a gap of over 6 eV were about 1.2 eV off. The work and the dipole are unchecked. About a fifth of the library was added after this comparison: most of its magnets, ordered alloys and semimetals, every crystal of over 24 atoms, and those with Pr, Nd or a noble gas.", "properties": {"valence offset": {"bar": "missed, with a mean error in a change of 0.92 eV, against a bar of 0.35 and 1.76 for predicting no change", "least_change_taken_as_resolved": "0.95 eV"}, "conduction offset": {"bar": "missed, with a mean error in a change of 0.70 eV, against a bar of 0.35 and 1.42 for predicting no change", "least_change_taken_as_resolved": "0.95 eV"}}}, "known_limit": "Where our DFT code holds a lanthanide's 4f shell in the core, it uses pslibrary's PAW files with an added f projector. That projector was set by agreement with VASP, so a repeat in VASP isn't wholly independent. Our DFT code often warns that a k-mesh, which is shifted off Γ, lacks the crystal's symmetry. For 107 bulk crystals with that warning, the HSE06 gaps were within 0.1 eV of VASP's. Its effect on the slabs is untested.", "warnings": ["The 4f electrons of Gd are held in the core, as for a trivalent atom, by pslibrary's PAW files with an added f projector that was set by agreement with VASP.", "BaSrTi₂O₆ is a small ordered cell, which stands for a crystal whose mixed atoms are usually disordered. Its gap and band edges may differ from a random one's by a few tenths of an eV.", "Only those faces of Gd₂O₃ that have small cells were tried, so it may have one of lower energy.", "Nothing tests how far the two crystals would react in time, or whether this interface could be grown. Other faces, endings or oxygen contents can give very different values."], "caution": "Some of these results are doubtful; see the notes after them.", "substrate": {"formula": "BaSrTi2O6", "space_group": "I4mm", "lattice_lengths_A": [5.577, 5.577, 7.928], "face": "(100)", "cells_in_the_ending": 1, "outer_planes_before_relaxing": "O₂, BaSrTi₂O₂ at 1.4 Å, O₄ at 2.8 Å (the cut goes through a plane of O₄, and leaves it partly filled, with O₂)", "on_the_relaxed_bare_face": "each element's outermost atom lies at a depth of 0.0 Å for O, 0.9 Å for Ba, 1.1 Å for Sr and 1.2 Å for Ti", "hse06_gap_eV": 3.31, "r2scan_rvv10_gap_without_spin_orbit_coupling_eV": 2.23, "spin_orbit_coupling_included": true, "bare_ionisation_energy_eV": 7.02, "bare_electron_affinity_eV": 3.72}, "film": {"formula": "Gd2O3", "space_group": "Ia-3", "lattice_lengths_A": [10.717, 10.717, 10.717], "face": "(110)", "cells_in_the_ending": 1, "outer_planes_before_relaxing": "Gd₃O₃, GdO₃ at 0.4 Å, GdO₃ at 1.9 Å, Gd₃O₂ at 2.2 Å", "on_the_relaxed_bare_face": "each element's outermost atom lies at a depth of 0.0 Å for O and 0.1 Å for Gd", "note": "The lattice lengths are the unstrained crystal's, and the bare levels the strained film's.", "hse06_gap_eV": 5.39, "r2scan_rvv10_gap_without_spin_orbit_coupling_eV": 4.34, "spin_orbit_coupling_included": true, "bare_ionisation_energy_eV": 5.82, "bare_electron_affinity_eV": 0.43}, "fit": "1 cell of Gd₂O₃(110) on 2 of BaSrTi₂O₆(100), with [1-1-1] along [011], in 88.4 Å² and 240 atoms; the film is strained by +4.6% and +4.1% in the plane and −2.7% along its normal", "values": {"valence_offset_eV": 0.02, "conduction_offset_eV": 2.11, "work_of_separation_J_per_m2": 1.31, "shortest_distance_across_A": 2.23, "interface_dipole_eV": -1.18, "alignment": "between types I and II, as the two valence edges are nearly level"}, "standard_errors": {}, "definitions": {"valence_offset_eV": "The film's valence edge less the substrate's.", "conduction_offset_eV": "The film's conduction edge less the substrate's.", "work_of_separation_J_per_m2": "The energy to part the interface into two relaxed slabs, with the film still strained.", "shortest_distance_across_A": "The shortest distance between an atom of the substrate and one of the film.", "interface_dipole_eV": "How far joining raises the film's levels against the substrate's, from where a common vacuum level puts them."}, "search": ["the learned potential PET-MAD, with D3's dispersion, relaxed 64 placings of 2 pairs of endings, and has a work of separation of 1.41 J/m² for this one", "BaSrTi₂O₆ ends, before relaxing and in one cell of its face, in O₂, BaSrTi₂O₂ at 1.4 Å, O₄ at 2.8 Å (the cut goes through a plane of O₄, and leaves it partly filled, with O₂)", "Gd₂O₃ ends, before relaxing and in one cell of its face, in Gd₃O₃, GdO₃ at 0.4 Å, GdO₃ at 1.9 Å, Gd₃O₂ at 2.2 Å", "BaSrTi₂O₆'s indices are on its ordered cell's axes, and its (100) is the (110) face of its parent perovskite", "the potential has no spin, and was given Y in place of Gd"], "other_endings": ["in the same DFT with Gd₂O₃ ending in GdO₃, Gd₃O₂ at 0.4 Å, O at 0.6 Å, Gd₃O₃ at 2.1 Å, which ranks 0.16 J/m² behind: valence offset +0.15 eV, conduction offset +2.23 eV, dipole −0.90 eV and work of separation 1.15 J/m², with a bare ionisation energy of 5.98 eV for Gd₂O₃ and Gd–O nearest across (its joined cell's furthest atom, of Sr, moved 0.93 Å)"], "bonding": "shortest distance across 2.23 Å (Gd–O, the film's atom first); contacts within 1.17 times their covalent radii and 0.7 Å of both atoms' shortest: Gd–O 4.5 per nm² at 2.23–2.33 Å, O–Sr 3.4 per nm² at 2.49–2.58 Å, O–Ba 3.4 per nm² at 2.81–3.00 Å", "structure": {"cell_A": [[5.577, 7.928, 0.0], [-5.577, 7.928, 0.0], [0.0, 0.0, 50.4]], "symbols": "O O Ba Sr Ti Ti O O O O O O Ba Sr Ti Ti O O O O O O Ba Sr Ti Ti O O O O O O Ba Sr Ti Ti O O O O O O Ba Sr Ti Ti O O O O O O Ba Sr Ti Ti O O O O O O Ba Sr Ti Ti O O O O O O Ba Sr Ti Ti O O O O O O Ba Sr Ti Ti O O O O O O Ba Sr Ti Ti O O O O O O Ba Sr Ti Ti O O O O O O Ba Sr Ti Ti O O O O O O Ba Sr Ti Ti O O O O O O Ba Sr Ti Ti O O O O O Gd O O Gd Gd O O Gd O Gd O O O Gd Gd O O O Gd O Gd O O Gd Gd O O Gd O Gd O O O Gd Gd O O O Gd O Gd O O Gd Gd O O Gd O Gd O O O Gd Gd O O O Gd O Gd O O Gd Gd O O Gd O Gd O O O Gd Gd O O O Gd O Gd O O Gd Gd O O Gd O Gd O O O Gd Gd O O O Gd", "substrate_atoms": 140, "positions_from_the_learned_potential_A": [[1.21, 2.05, 6.5], [-1.24, 13.71, 6.5], [-0.0, 7.88, 7.43], [-0.03, 3.92, 7.67], [3.04, 5.9, 7.67], [-3.07, 9.89, 7.66], [2.77, 7.87, 7.55], [-2.77, 11.82, 7.66], [4.06, 5.95, 9.16], [1.21, 5.86, 8.86], [-4.08, 9.79, 9.15], [-1.24, 9.83, 8.88], [-2.8, 11.86, 10.43], [2.8, 7.92, 10.42], [-0.06, 1.98, 10.39], [0.05, 5.98, 10.38], [-0.01, 3.87, 10.38], [0.02, 7.84, 10.4], [-4.18, 9.84, 11.79], [-1.4, 9.84, 11.79], [-1.39, 13.8, 11.8], [1.39, 5.87, 11.8], [-0.0, 7.89, 13.19], [0.0, 3.95, 13.19], [2.79, 5.95, 13.19], [-2.79, 9.91, 13.19], [2.79, 7.84, 13.19], [-2.79, 11.81, 13.19], [-1.39, 13.8, 14.58], [1.39, 5.87, 14.58], [-4.18, 9.84, 14.59], [-1.4, 9.84, 14.59], [-2.79, 11.86, 15.98], [2.79, 7.92, 15.98], [0.0, 1.98, 15.98], [0.0, 5.95, 15.98], [0.0, 3.88, 15.98], [-0.0, 7.84, 15.98], [-4.18, 9.84, 17.37], [-1.4, 9.84, 17.37], [-1.39, 13.8, 17.37], [1.39, 5.87, 17.37], [-0.0, 7.89, 18.77], [-0.0, 3.95, 18.77], [2.79, 5.95, 18.77], [-2.79, 9.91, 18.77], [2.79, 7.84, 18.77], [-2.79, 11.81, 18.77], [4.14, 5.9, 20.24], [1.37, 5.85, 20.07], [-4.11, 9.8, 20.27], [-1.35, 9.84, 20.13], [-2.77, 11.85, 21.49], [2.78, 7.92, 21.45], [0.03, 2.01, 21.59], [-0.05, 6.01, 21.6], [0.02, 3.84, 21.54], [0.05, 7.85, 21.58], [1.15, 1.92, 23.27], [-1.51, 9.73, 22.8], [-1.16, 13.78, 23.18], [1.58, 5.92, 22.68], [-0.04, 7.9, 24.72], [0.08, 3.87, 24.8], [2.66, 6.0, 24.08], [-2.7, 9.91, 24.14], [2.76, 7.85, 24.2], [-2.73, 11.78, 24.27], [1.44, 5.83, 25.43], [-1.79, 9.7, 25.71], [1.21, 9.98, 6.5], [-1.24, 5.78, 6.5], [-0.0, 15.81, 7.43], [-0.03, 11.84, 7.67], [-2.54, 5.9, 7.67], [2.51, 9.89, 7.66], [-2.81, 7.87, 7.55], [2.8, 11.82, 7.66], [-1.52, 5.95, 9.16], [1.21, 13.79, 8.86], [1.5, 9.79, 9.15], [-1.24, 1.91, 8.88], [2.77, 11.86, 10.43], [-2.78, 7.92, 10.42], [-0.06, 9.91, 10.39], [0.05, 13.91, 10.38], [-0.01, 11.8, 10.38], [0.02, 15.77, 10.4], [1.4, 9.84, 11.79], [4.18, 9.84, 11.79], [-1.39, 5.87, 11.8], [1.39, 13.8, 11.8], [-0.0, 15.82, 13.19], [-0.0, 11.88, 13.19], [-2.79, 5.95, 13.19], [2.79, 9.91, 13.19], [-2.79, 7.84, 13.19], [2.79, 11.81, 13.19], [-1.39, 5.87, 14.58], [1.39, 13.8, 14.58], [1.4, 9.84, 14.59], [4.18, 9.84, 14.59], [2.79, 11.86, 15.98], [-2.79, 7.92, 15.98], [0.0, 9.91, 15.98], [-0.0, 13.88, 15.98], [-0.0, 11.81, 15.98], [0.0, 15.77, 15.98], [1.4, 9.84, 17.37], [4.18, 9.84, 17.37], [-1.39, 5.87, 17.37], [1.39, 13.8, 17.37], [-0.0, 15.82, 18.77], [0.0, 11.88, 18.77], [-2.79, 5.95, 18.77], [2.79, 9.91, 18.77], [-2.79, 7.84, 18.77], [2.79, 11.81, 18.77], [-1.42, 5.91, 20.24], [1.37, 13.79, 20.06], [1.46, 9.81, 20.27], [-1.34, 1.92, 20.12], [2.81, 11.86, 21.45], [-2.8, 7.89, 21.47], [0.02, 9.97, 21.58], [-0.07, 13.93, 21.62], [-0.0, 11.78, 21.47], [0.01, 15.76, 21.56], [1.18, 9.95, 23.28], [4.06, 9.77, 22.77], [-1.14, 5.9, 23.14], [-4.01, 5.9, 22.64], [5.51, 7.89, 25.04], [-0.34, 11.76, 25.48], [-3.0, 5.91, 24.08], [2.9, 10.03, 24.1], [-2.82, 7.75, 24.21], [-2.54, 3.97, 24.21], [1.35, 13.61, 25.42], [3.81, 9.88, 25.68], [1.19, 1.89, 43.9], [-0.25, 7.23, 43.67], [1.2, 5.58, 43.82], [0.48, 13.76, 43.63], [-0.08, 3.66, 43.52], [-0.19, 11.65, 43.52], [-1.05, 9.47, 43.58], [4.04, 9.88, 43.31], [-0.09, 0.15, 43.38], [-1.6, 5.64, 43.32], [-2.88, 9.88, 42.27], [1.36, 11.37, 42.1], [0.98, 7.71, 42.0], [-1.63, 11.93, 41.98], [2.28, 5.72, 41.9], [-3.41, 5.7, 42.02], [3.92, 7.38, 41.8], [1.04, 3.65, 41.67], [-4.18, 7.94, 41.76], [2.66, 9.37, 41.71], [-1.66, 5.84, 40.39], [-0.13, 11.31, 40.25], [-1.67, 9.48, 40.31], [-1.29, 1.89, 40.14], [5.38, 7.67, 40.07], [-0.2, 7.66, 40.04], [0.91, 13.45, 40.01], [1.29, 5.88, 39.83], [-0.23, 4.01, 39.85], [1.26, 9.56, 39.77], [-2.99, 5.97, 38.51], [3.81, 7.42, 38.45], [-1.34, 11.71, 38.46], [-4.33, 8.0, 38.33], [-2.66, 9.66, 38.29], [2.97, 9.66, 38.29], [1.24, 3.39, 38.24], [-1.36, 7.6, 38.13], [-1.78, 3.97, 38.12], [2.6, 5.41, 38.07], [1.24, 9.77, 36.75], [-0.23, 15.31, 36.67], [1.31, 13.43, 36.66], [0.91, 5.84, 36.55], [-0.2, 11.63, 36.45], [-0.21, 3.7, 36.45], [4.25, 9.49, 36.34], [-1.71, 9.83, 36.23], [-0.18, 7.95, 36.22], [-1.65, 13.49, 36.14], [2.57, 9.93, 34.82], [1.37, 3.44, 34.78], [-4.62, 7.74, 34.77], [-1.65, 4.03, 34.65], [-3.32, 5.68, 34.6], [2.2, 5.68, 34.61], [-1.65, 7.33, 34.56], [0.93, 11.55, 34.44], [1.36, 7.92, 34.44], [-3.0, 9.37, 34.38], [3.92, 5.8, 33.07], [-0.17, 3.42, 32.98], [3.86, 9.48, 32.98], [-1.32, 9.81, 32.86], [-0.2, 7.67, 32.76], [5.38, 7.67, 32.76], [0.91, 5.53, 32.66], [1.31, 13.79, 32.54], [-0.23, 11.92, 32.54], [-4.33, 9.54, 32.45], [2.59, 5.97, 31.18], [-1.78, 7.37, 31.12], [-1.38, 3.81, 31.14], [1.24, 8.02, 31.0], [2.9, 9.66, 31.01], [-2.6, 9.68, 30.97], [1.26, 11.3, 30.94], [4.22, 7.6, 30.82], [-1.79, 11.89, 30.82], [-2.96, 5.39, 30.79], [1.24, 1.95, 29.5], [-0.26, 7.42, 29.31], [1.22, 5.52, 29.42], [0.86, 13.74, 29.29], [-0.19, 3.72, 29.09], [-0.24, 11.58, 29.1], [-1.32, 9.51, 29.09], [3.9, 9.84, 29.01], [5.41, 7.97, 28.93], [-1.68, 5.58, 28.71], [-3.03, 10.0, 27.62], [1.31, 11.33, 27.44], [0.98, 7.83, 27.52], [-1.74, 12.07, 27.53], [2.26, 5.73, 27.47], [-3.5, 5.74, 27.52], [3.88, 7.37, 27.44], [0.91, 3.57, 27.14], [-4.07, 7.93, 27.36], [2.57, 9.33, 27.4]], "relaxed_positions_A": [[1.21, 2.05, 6.5], [-1.24, 13.71, 6.5], [-0.0, 7.88, 7.43], [-0.03, 3.92, 7.67], [3.04, 5.9, 7.67], [-3.07, 9.89, 7.66], [2.77, 7.87, 7.55], [-2.77, 11.82, 7.66], [4.06, 5.95, 9.16], [1.21, 5.86, 8.86], [-4.08, 9.79, 9.15], [-1.24, 9.83, 8.88], [-2.8, 11.86, 10.43], [2.8, 7.92, 10.42], [-0.06, 1.98, 10.39], [0.05, 5.98, 10.38], [-0.01, 3.87, 10.38], [0.02, 7.84, 10.4], [-4.18, 9.84, 11.79], [-1.4, 9.84, 11.79], [-1.39, 13.8, 11.8], [1.39, 5.87, 11.8], [0.0, 7.89, 13.19], [0.0, 3.95, 13.19], [2.79, 5.95, 13.19], [-2.79, 9.91, 13.19], [2.79, 7.84, 13.19], [-2.79, 11.81, 13.19], [-1.39, 13.8, 14.58], [1.39, 5.87, 14.58], [-4.18, 9.84, 14.59], [-1.4, 9.84, 14.59], [-2.79, 11.86, 15.98], [2.79, 7.92, 15.98], [0.0, 1.98, 15.98], [0.0, 5.95, 15.98], [0.0, 3.88, 15.98], [0.0, 7.84, 15.98], [-4.18, 9.84, 17.37], [-1.4, 9.84, 17.37], [-1.39, 13.8, 17.37], [1.39, 5.87, 17.37], [0.0, 7.89, 18.77], [0.0, 3.95, 18.77], [2.79, 5.95, 18.77], [-2.79, 9.91, 18.77], [2.79, 7.84, 18.77], [-2.79, 11.81, 18.77], [4.14, 5.91, 20.23], [1.37, 5.85, 20.07], [-4.12, 9.81, 20.26], [-1.36, 9.84, 20.12], [-2.76, 11.85, 21.5], [2.78, 7.92, 21.46], [0.03, 2.0, 21.58], [-0.05, 6.0, 21.59], [0.02, 3.84, 21.54], [0.04, 7.85, 21.57], [1.15, 1.92, 23.27], [-1.52, 9.74, 22.79], [-1.17, 13.8, 23.16], [1.59, 5.94, 22.67], [-0.05, 7.89, 24.69], [0.07, 3.86, 24.75], [2.65, 5.99, 24.08], [-2.7, 9.9, 24.14], [2.75, 7.86, 24.23], [-2.73, 11.8, 24.27], [1.39, 5.82, 25.39], [-1.77, 9.71, 25.69], [1.21, 9.98, 6.5], [-1.24, 5.78, 6.5], [-0.0, 15.81, 7.43], [-0.03, 11.84, 7.67], [-2.54, 5.9, 7.67], [2.51, 9.89, 7.66], [-2.81, 7.87, 7.55], [2.8, 11.82, 7.66], [-1.52, 5.95, 9.16], [1.21, 13.79, 8.86], [1.5, 9.79, 9.15], [-1.24, 1.91, 8.88], [2.77, 11.86, 10.43], [-2.78, 7.92, 10.42], [-0.06, 9.91, 10.39], [0.05, 13.91, 10.38], [-0.01, 11.8, 10.38], [0.02, 15.77, 10.4], [1.4, 9.84, 11.79], [4.18, 9.84, 11.79], [-1.39, 5.87, 11.8], [1.39, 13.8, 11.8], [0.0, 15.82, 13.19], [0.0, 11.88, 13.19], [-2.79, 5.95, 13.19], [2.79, 9.91, 13.19], [-2.79, 7.84, 13.19], [2.79, 11.81, 13.19], [-1.39, 5.87, 14.58], [1.39, 13.8, 14.58], [1.4, 9.84, 14.59], [4.18, 9.84, 14.59], [2.79, 11.86, 15.98], [-2.79, 7.92, 15.98], [0.0, 9.91, 15.98], [0.0, 13.88, 15.98], [0.0, 11.81, 15.98], [0.0, 15.77, 15.98], [1.4, 9.84, 17.37], [4.18, 9.84, 17.37], [-1.39, 5.87, 17.37], [1.39, 13.8, 17.37], [0.0, 15.82, 18.77], [0.0, 11.88, 18.77], [-2.79, 5.95, 18.77], [2.79, 9.91, 18.77], [-2.79, 7.84, 18.77], [2.79, 11.81, 18.77], [-1.41, 5.9, 20.23], [1.37, 13.79, 20.06], [1.46, 9.81, 20.25], [-1.35, 1.92, 20.11], [2.81, 11.86, 21.46], [-2.8, 7.89, 21.47], [0.03, 9.97, 21.58], [-0.06, 13.93, 21.61], [-0.0, 11.78, 21.45], [0.01, 15.77, 21.55], [1.18, 9.92, 23.23], [4.06, 9.77, 22.76], [-1.14, 5.88, 23.13], [-4.0, 5.91, 22.63], [5.52, 7.89, 25.01], [-0.33, 11.76, 25.5], [-3.0, 5.9, 24.09], [2.9, 10.0, 24.1], [-2.82, 7.75, 24.21], [-2.58, 3.95, 24.2], [1.32, 13.61, 25.4], [3.85, 9.89, 25.66], [1.17, 1.9, 44.01], [-0.26, 7.24, 43.79], [1.19, 5.59, 43.93], [0.47, 13.77, 43.74], [-0.09, 3.66, 43.63], [-0.2, 11.66, 43.63], [-1.06, 9.48, 43.69], [4.03, 9.89, 43.42], [-0.1, 0.15, 43.5], [-1.61, 5.65, 43.43], [-2.9, 9.88, 42.38], [1.35, 11.38, 42.22], [0.97, 7.72, 42.11], [-1.64, 11.94, 42.09], [2.27, 5.72, 42.01], [-3.43, 5.71, 42.14], [3.9, 7.39, 41.91], [1.03, 3.66, 41.78], [-4.19, 7.95, 41.87], [2.65, 9.37, 41.82], [-1.67, 5.84, 40.5], [-0.15, 11.31, 40.37], [-1.68, 9.48, 40.42], [-1.3, 1.9, 40.26], [5.37, 7.67, 40.18], [-0.21, 7.67, 40.15], [0.9, 13.45, 40.12], [1.28, 5.89, 39.94], [-0.25, 4.02, 39.96], [1.25, 9.57, 39.88], [-3.0, 5.97, 38.62], [3.8, 7.43, 38.57], [-1.36, 11.72, 38.57], [-4.34, 8.01, 38.44], [-2.67, 9.66, 38.4], [2.96, 9.66, 38.4], [1.23, 3.39, 38.36], [-1.37, 7.6, 38.24], [-1.79, 3.98, 38.23], [2.59, 5.42, 38.18], [1.23, 9.78, 36.86], [-0.24, 15.32, 36.78], [1.29, 13.44, 36.78], [0.9, 5.85, 36.66], [-0.21, 11.64, 36.56], [-0.22, 3.71, 36.56], [4.24, 9.5, 36.46], [-1.73, 9.84, 36.34], [-0.19, 7.96, 36.34], [-1.66, 13.5, 36.25], [2.56, 9.93, 34.93], [1.36, 3.45, 34.89], [-4.64, 7.75, 34.88], [-1.66, 4.03, 34.76], [-3.34, 5.69, 34.72], [2.18, 5.69, 34.72], [-1.66, 7.34, 34.67], [0.92, 11.56, 34.55], [1.35, 7.92, 34.55], [-3.01, 9.38, 34.5], [3.91, 5.81, 33.18], [-0.18, 3.42, 33.09], [3.85, 9.48, 33.09], [-1.33, 9.82, 32.97], [-0.22, 7.68, 32.87], [5.36, 7.67, 32.87], [0.9, 5.53, 32.77], [1.3, 13.8, 32.65], [-0.25, 11.93, 32.65], [-4.34, 9.55, 32.57], [2.58, 5.97, 31.25], [-1.81, 7.41, 31.2], [-1.39, 3.81, 31.2], [1.22, 8.02, 31.06], [2.89, 9.66, 31.08], [-2.62, 9.67, 31.05], [1.24, 11.31, 31.01], [4.2, 7.61, 30.89], [-1.82, 11.89, 30.88], [-2.99, 5.4, 30.87], [1.22, 1.93, 29.54], [-0.27, 7.42, 29.37], [1.2, 5.52, 29.46], [0.85, 13.75, 29.34], [-0.21, 3.72, 29.14], [-0.25, 11.58, 29.16], [-1.32, 9.52, 29.13], [3.87, 9.83, 29.04], [5.39, 7.97, 28.97], [-1.69, 5.6, 28.77], [-3.03, 10.0, 27.63], [1.31, 11.36, 27.46], [0.95, 7.81, 27.52], [-1.73, 12.07, 27.53], [2.22, 5.72, 27.48], [-3.51, 5.73, 27.54], [3.88, 7.37, 27.43], [0.91, 3.6, 27.15], [-4.08, 7.93, 27.35], [2.57, 9.32, 27.39]], "largest_force_eV_per_A": 0.025}, "notes_on_the_results": {"warnings": ["BaSrTi₂O₆'s bare levels, and so the dipole, are those of its partly filled plane, and may be far from a real surface's. So may the line-up, where the crystals hardly bond.", "In the slab of Gd₂O₃, the elements' potentials have shifted from the bulk's by amounts that differ by 0.38 eV, and their mean places its edges.", "The joined cell has rearranged, moving an atom of Sr in BaSrTi₂O₆ by 1.2 Å, and another search could end elsewhere."]}, "run_times": ["structure search with the learned potential PET-MAD and D3 (240 atoms): 857 s on 16 vCPUs (Intel Xeon).", "r²SCAN+rVV10 potentials and edges of a bulk crystal in our DFT code (10 atoms): 10 s on 16 vCPUs (AMD EPYC).", "HSE06 band edges of a bulk crystal in our DFT code (10 atoms): 11 s on 16 vCPUs (AMD EPYC).", "r²SCAN+rVV10 potentials and edges of a bulk crystal in our DFT code (40 atoms): 15 s on 16 vCPUs (AMD EPYC).", "HSE06 band edges of a bulk crystal in our DFT code (40 atoms): 206 s on 60 vCPUs (AMD EPYC).", "r²SCAN+rVV10 relaxation of a slab in our DFT code, 4 runs (100 to 240 atoms): 369 to 4,619 s each on 16 vCPUs (AMD EPYC).", "r²SCAN+rVV10 single point of a slab in our DFT code, 4 runs (100 to 240 atoms): 67 to 958 s each on 16 vCPUs (AMD EPYC).", "r²SCAN+rVV10 relaxation of a slab in our DFT code (140 atoms): 138 s on 16 vCPUs (AMD EPYC).", "r²SCAN+rVV10 single point of a slab in our DFT code (140 atoms): 77 s on 16 vCPUs (AMD EPYC)."]}